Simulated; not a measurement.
{"material": "Pm-3m LaZn(110) on C2/c Ta₂O₅(100)", "family": "metals on semiconductors and insulators", "design": {"substrate": "Ta2O5", "film": "LaZn", "fit": 1}, "method": "One abrupt interface between two stoichiometric slabs in vacuum, at 0 K, with the film strained to the substrate. Indices are on the axes of each space group's standard setting. Each crystal was relaxed beforehand in r²SCAN+rVV10 in VASP. The learned potential PET-MAD ranked its faces and endings, and with D3 chose the arrangement, and but for magnetic metals and some other magnets set the film's thinning and inner displacements and each slab's far face, which DFT holds as they are. r²SCAN+rVV10 in our DFT code (PAW, 480 eV, dipole correction) relaxed up to 6 Å on each side of the interface, and the same atoms of each slab alone, for up to three pairs of endings. The values are those of the pair with the highest work of separation less the cost of its two cuts, which is the potential's less what the bare slabs gain in DFT. Band edges are those of the unstrained bulk crystals in HSE06, plus any spin–orbit shift from r²SCAN in VASP, lined up by the atoms' potentials in each slab's middle, and followed to the interface along any field there.", "check_against_measurements": {"summary": "The barriers were compared with published measurements on 249 pairs, whatever face was measured and with a pair's two barriers related by its measured gap, and were 0.45 eV off for electrons and 0.53 for holes (root mean square), with the largest misses on wide gaps. Their differences between two substrates under one metal beat predicting none, though for electrons only narrowly without the gaps of over 5 eV, but those between two metals on one substrate didn't: they were 0.44 eV off against 0.38, though 70% of those measured at 0.2 eV or more had the right sign. The works were compared with those of 62 pairs, mostly from liquid drops on ceramics or glass and then raised by 28% (the median by which the solid metals' calculated surface energies exceed their liquids' measured surface tensions), and were 0.76 J/m² too high on average, most of all on nitrides, SiC and diamond, and their differences were worse than predicting none (1.04 against 0.54 J/m²). The dipole is unchecked. Where two metals' barriers were calculated to differ by 0.65 eV or more, the measured difference was typically a third of that, so a ranking of metals is the calculation's, and may not hold in real contacts. The 25 electron barriers that were calculated at 0.6 eV or less, with 1.5 eV or more for holes, were 0.5 eV too low on average. About a fifth of the library was added after this comparison: most of its magnets, ordered alloys and semimetals, every crystal of over 24 atoms, and those with Pr, Nd or a noble gas. Eleven electron barriers with those metals, seven of them Cr's, were then 0.77 eV off, or 0.43 without Cr on BN, which was 2.2 eV too low. Three more were stopped unfinished.", "properties": {"electron barrier": {"bar": "missed, with an error in a change of substrate of 0.63 eV, against a bar of 0.40 and 1.31 for predicting no change", "least_change_taken_as_resolved": "0.65 eV"}, "hole barrier": {"bar": "missed, with an error in a change of substrate of 0.80 eV, against a bar of 0.40 and 1.71 for predicting no change", "least_change_taken_as_resolved": "0.8 eV"}}, "failed": {"a barrier's change between two metals on one substrate": "an error of 0.44 eV, against a bar of 0.40 and 0.38 for predicting no change", "work of separation": "an error in a change of 1.04 J/m², against a bar of 0.45 and 0.54 for predicting no change"}}, "known_limit": "Against measurements of liquid metals on crystals with a gap, this method's works of separation did worse than predicting no change. They are those of ideal, clean faces, and can be many times the measured ones, above all on diamond, SiC and nitrides. Our DFT code often warns that a k-mesh, which is shifted off Γ, lacks the crystal's symmetry. For 107 bulk crystals with that warning, the HSE06 gaps were within 0.1 eV of VASP's. Its effect on the slabs is untested.", "warnings": ["This is the B form of Ta₂O₅, which is made under pressure, and not the form of usual films.", "Nothing tests how far the two crystals would react in time, or whether this interface could be grown. Other faces, endings or oxygen contents can give very different values."], "substrate": {"formula": "Ta2O5", "space_group": "C2/c", "lattice_lengths_A": [12.798, 4.838, 5.511], "face": "(100)", "cells_in_the_ending": 1, "outer_planes_before_relaxing": "O₂, Ta₂ at 0.8 Å, O₂ at 1.2 Å, O₂ at 2.5 Å", "on_the_relaxed_bare_face": "each element's outermost atom lies at a depth of 0.0 Å for O and 0.9 Å for Ta", "hse06_gap_eV": 4.69, "r2scan_rvv10_gap_without_spin_orbit_coupling_eV": 3.68, "spin_orbit_coupling_included": true, "bare_ionisation_energy_eV": 8.86, "bare_electron_affinity_eV": 4.17}, "film": {"formula": "LaZn", "space_group": "Pm-3m", "lattice_lengths_A": [3.736, 3.736, 3.736], "face": "(110)", "cells_in_the_ending": 1, "outer_planes_before_relaxing": "LaZn, LaZn at 2.6 Å", "on_the_relaxed_bare_face": "each element's outermost atom lies at a depth of 0.0 Å for La and 0.1 Å for Zn", "note": "The lattice lengths are the unstrained crystal's, and the bare levels the strained film's.", "bare_work_function_eV": 3.15}, "fit": "4 cells of LaZn(110) on 3 of Ta₂O₅(100), with [1-10] along [001], in 80.0 Å² and 166 atoms; the film is strained by +4.3% and −2.9% in the plane and +0.0% along its normal", "values": {"electron_barrier_eV": 0.37, "hole_barrier_eV": 4.31, "work_of_separation_J_per_m2": 1.33, "shortest_distance_across_A": 2.42, "interface_dipole_eV": -1.39}, "standard_errors": {}, "definitions": {"electron_barrier_eV": "The substrate's conduction edge less the Fermi level.", "hole_barrier_eV": "The Fermi level less the substrate's valence edge.", "work_of_separation_J_per_m2": "The energy to part the interface into two relaxed slabs, with the film still strained.", "shortest_distance_across_A": "The shortest distance between an atom of the substrate and one of the film.", "interface_dipole_eV": "How far joining raises the film's levels against the substrate's, from where a common vacuum level puts them."}, "search": ["the learned potential PET-MAD, with D3's dispersion, relaxed 32 placings, and has a work of separation of 1.37 J/m² for this one", "Ta₂O₅ ends, before relaxing and in one cell of its face, in O₂, Ta₂ at 0.8 Å, O₂ at 1.2 Å, O₂ at 2.5 Å", "LaZn ends, before relaxing and in one cell of its face, in LaZn, LaZn at 2.6 Å"], "other_endings": [], "bonding": "shortest distance across 2.42 Å (La–O, the film's atom first); contacts within 1.17 times their covalent radii and 0.7 Å of both atoms' shortest: La–O 15.0 per nm² at 2.42–2.96 Å, Zn–Ta 3.8 per nm² at 2.88–3.21 Å, La–Ta 1.3 per nm² at 3.13 Å", "structure": {"cell_A": [[0.0, 5.511, 0.0], [-14.513, 0.0, 0.0], [0.0, 0.0, 43.2]], "symbols": "O O Ta Ta O O O O O O Ta Ta O O O O Ta Ta O O O O O O Ta Ta O O O O Ta Ta O O O O O O Ta Ta O O O O Ta Ta O O O O O O Ta Ta O O O O Ta Ta O O O O O O Ta Ta O O O O Ta Ta O O O O O O Ta Ta O O O O Ta Ta O O O O O O Ta Ta O O O O Ta Ta O O O O O O Ta Ta O O O O Ta Ta O O O O O O Ta Ta O O La Zn La Zn La Zn La Zn La Zn La Zn La Zn La Zn La Zn La Zn La Zn La Zn La Zn La Zn La Zn La Zn La Zn La Zn La Zn La Zn", "substrate_atoms": 126, "positions_from_the_learned_potential_A": [[-9.54, 5.14, 6.51], [-4.99, 2.39, 6.51], [-8.6, 3.65, 7.32], [-5.92, 0.89, 7.32], [-7.41, 2.12, 7.32], [-7.12, 4.88, 7.32], [-5.33, 0.99, 9.11], [-9.18, 3.74, 9.12], [-6.98, 2.86, 10.45], [-7.54, 0.11, 10.45], [-6.03, 1.34, 10.85], [-8.48, 4.09, 10.85], [-5.19, 5.05, 11.66], [-9.33, 2.29, 11.66], [-6.91, 1.22, 12.77], [-7.6, 3.98, 12.77], [-6.07, 4.94, 13.58], [-8.44, 2.19, 13.58], [-5.11, 3.41, 13.97], [-9.4, 0.66, 13.97], [-7.72, 2.55, 15.31], [-6.8, 5.3, 15.31], [-9.4, 4.44, 16.66], [-5.11, 1.68, 16.66], [-8.44, 2.91, 17.04], [-6.07, 0.15, 17.04], [-7.6, 1.12, 17.86], [-6.91, 3.88, 17.86], [-9.32, 2.79, 18.99], [-5.18, 0.06, 19.0], [-8.45, 0.98, 19.76], [-6.04, 3.72, 19.66], [-7.51, 4.98, 20.23], [-6.97, 2.23, 20.2], [-5.13, 4.13, 21.35], [-9.19, 1.39, 21.55], [-6.98, 0.42, 22.99], [-7.49, 3.19, 23.06], [-5.95, 4.32, 22.98], [-8.48, 1.54, 23.26], [-5.13, 2.81, 23.97], [-9.38, 5.41, 24.04], [-4.7, 5.14, 6.51], [-0.15, 2.39, 6.51], [-3.76, 3.65, 7.32], [-1.08, 0.89, 7.32], [-2.57, 2.12, 7.32], [-2.28, 4.88, 7.32], [-0.5, 0.99, 9.11], [-4.35, 3.74, 9.12], [-2.14, 2.86, 10.45], [-2.7, 0.11, 10.45], [-1.19, 1.34, 10.85], [-3.64, 4.09, 10.85], [-0.35, 5.05, 11.66], [-4.49, 2.29, 11.66], [-2.07, 1.22, 12.77], [-2.77, 3.98, 12.77], [-1.23, 4.94, 13.58], [-3.61, 2.19, 13.58], [-0.27, 3.41, 13.97], [-4.56, 0.66, 13.97], [-2.88, 2.55, 15.31], [-1.96, 5.3, 15.31], [-4.56, 4.44, 16.66], [-0.27, 1.68, 16.66], [-3.61, 2.91, 17.04], [-1.23, 0.15, 17.04], [-2.77, 1.12, 17.86], [-2.07, 3.88, 17.86], [-4.47, 2.77, 18.99], [-0.33, 0.05, 19.01], [-3.65, 0.99, 19.86], [-1.22, 3.73, 19.69], [-2.66, 4.99, 20.22], [-2.12, 2.22, 20.2], [-0.38, 4.07, 21.44], [-4.22, 1.37, 21.67], [-2.24, 0.27, 23.17], [-2.51, 3.05, 23.49], [-1.1, 4.29, 23.12], [-3.73, 1.49, 23.55], [-0.08, 2.81, 24.25], [-4.74, 5.37, 24.11], [-14.38, 5.14, 6.51], [-9.82, 2.39, 6.51], [-13.44, 3.65, 7.32], [-10.76, 0.89, 7.32], [-12.24, 2.12, 7.32], [-11.96, 4.88, 7.32], [-10.17, 0.99, 9.11], [-14.02, 3.74, 9.12], [-11.81, 2.86, 10.45], [-12.37, 0.11, 10.45], [-10.87, 1.34, 10.85], [-13.32, 4.09, 10.85], [-10.02, 5.05, 11.66], [-14.17, 2.29, 11.66], [-11.75, 1.22, 12.77], [-12.44, 3.98, 12.77], [-10.91, 4.94, 13.58], [-13.28, 2.19, 13.58], [-9.95, 3.41, 13.97], [-14.24, 0.66, 13.97], [-12.55, 2.55, 15.31], [-11.63, 5.3, 15.31], [-14.24, 4.44, 16.66], [-9.95, 1.68, 16.66], [-13.28, 2.91, 17.04], [-10.91, 0.15, 17.04], [-12.44, 1.12, 17.86], [-11.75, 3.88, 17.86], [-14.15, 2.78, 19.0], [-10.0, 0.05, 18.99], [-13.31, 0.99, 19.79], [-10.89, 3.73, 19.68], [-12.34, 5.0, 20.22], [-11.81, 2.23, 20.22], [-10.07, 4.13, 21.42], [-13.92, 1.33, 21.66], [-11.91, 0.17, 23.42], [-12.16, 3.01, 23.34], [-10.67, 4.25, 23.14], [-13.36, 1.47, 23.44], [-9.78, 2.79, 24.17], [-14.38, 5.39, 24.18], [-5.28, 3.87, 36.69], [-7.09, 1.11, 36.65], [-5.27, 1.12, 34.07], [-7.09, 3.88, 34.17], [-5.28, 3.88, 31.5], [-7.09, 1.12, 31.5], [-5.3, 0.96, 29.01], [-7.05, 3.71, 28.68], [-5.04, 3.92, 26.17], [-7.1, 1.35, 26.48], [-8.91, 3.87, 36.69], [-10.72, 1.11, 36.65], [-8.9, 1.12, 34.07], [-10.72, 3.88, 34.17], [-8.91, 3.88, 31.5], [-10.72, 1.12, 31.5], [-8.97, 1.1, 28.87], [-10.92, 3.78, 28.46], [-8.87, 4.05, 26.02], [-11.18, 1.33, 26.48], [-12.54, 3.87, 36.69], [-14.35, 1.11, 36.65], [-12.53, 1.12, 34.07], [-14.35, 3.88, 34.17], [-12.54, 3.88, 31.5], [-14.35, 1.12, 31.5], [-12.5, 1.05, 29.05], [-14.2, 3.7, 28.6], [-12.84, 4.08, 25.7], [-14.11, 1.27, 26.66], [-1.65, 3.87, 36.69], [-3.46, 1.11, 36.65], [-1.65, 1.12, 34.07], [-3.46, 3.88, 34.17], [-1.65, 3.88, 31.5], [-3.47, 1.12, 31.5], [-1.65, 0.87, 28.98], [-3.42, 3.55, 28.83], [-1.72, 3.56, 26.2], [-3.45, 1.18, 26.55]], "relaxed_positions_A": [[-9.54, 5.14, 6.51], [-4.99, 2.39, 6.51], [-8.6, 3.65, 7.32], [-5.92, 0.89, 7.32], [-7.41, 2.12, 7.32], [-7.12, 4.88, 7.32], [-5.33, 0.99, 9.11], [-9.18, 3.74, 9.12], [-6.98, 2.86, 10.45], [-7.54, 0.11, 10.45], [-6.03, 1.34, 10.85], [-8.48, 4.09, 10.85], [-5.19, 5.05, 11.66], [-9.33, 2.29, 11.66], [-6.91, 1.22, 12.77], [-7.6, 3.98, 12.77], [-6.07, 4.94, 13.58], [-8.44, 2.19, 13.58], [-5.11, 3.41, 13.97], [-9.4, 0.66, 13.97], [-7.72, 2.55, 15.31], [-6.8, 5.3, 15.31], [-9.4, 4.44, 16.66], [-5.11, 1.68, 16.66], [-8.44, 2.91, 17.04], [-6.07, 0.15, 17.04], [-7.6, 1.12, 17.86], [-6.91, 3.88, 17.86], [-9.33, 2.8, 18.95], [-5.17, 0.06, 18.98], [-8.49, 1.02, 19.84], [-6.03, 3.76, 19.72], [-7.52, 5.01, 20.21], [-6.99, 2.25, 20.17], [-5.21, 4.09, 21.41], [-9.17, 1.44, 21.58], [-6.88, 0.7, 22.76], [-7.51, 3.42, 23.37], [-5.98, 4.58, 23.06], [-8.39, 1.68, 23.37], [-5.06, 2.92, 23.92], [-9.36, 5.51, 23.91], [-4.7, 5.14, 6.51], [-0.15, 2.39, 6.51], [-3.76, 3.65, 7.32], [-1.08, 0.89, 7.32], [-2.57, 2.12, 7.32], [-2.28, 4.88, 7.32], [-0.5, 0.99, 9.11], [-4.35, 3.74, 9.12], [-2.14, 2.86, 10.45], [-2.7, 0.11, 10.45], [-1.19, 1.34, 10.85], [-3.64, 4.09, 10.85], [-0.35, 5.05, 11.66], [-4.49, 2.29, 11.66], [-2.07, 1.22, 12.77], [-2.77, 3.98, 12.77], [-1.23, 4.94, 13.58], [-3.61, 2.19, 13.58], [-0.27, 3.41, 13.97], [-4.56, 0.66, 13.97], [-2.88, 2.55, 15.31], [-1.96, 5.3, 15.31], [-4.56, 4.44, 16.66], [-0.27, 1.68, 16.66], [-3.61, 2.91, 17.04], [-1.23, 0.15, 17.04], [-2.77, 1.12, 17.86], [-2.07, 3.88, 17.86], [-4.47, 2.78, 18.97], [-0.33, 0.06, 18.97], [-3.66, 1.03, 19.88], [-1.21, 3.76, 19.73], [-2.65, 5.0, 20.23], [-2.11, 2.23, 20.18], [-0.35, 4.05, 21.43], [-4.26, 1.39, 21.62], [-2.11, 0.58, 22.92], [-2.5, 3.32, 23.5], [-1.13, 4.55, 23.07], [-3.66, 1.71, 23.54], [-0.05, 2.88, 24.28], [-4.59, 5.5, 24.03], [-14.38, 5.14, 6.51], [-9.82, 2.39, 6.51], [-13.44, 3.65, 7.32], [-10.76, 0.89, 7.32], [-12.24, 2.12, 7.32], [-11.96, 4.88, 7.32], [-10.17, 0.99, 9.11], [-14.02, 3.74, 9.12], [-11.81, 2.86, 10.45], [-12.37, 0.11, 10.45], [-10.87, 1.34, 10.85], [-13.32, 4.09, 10.85], [-10.02, 5.05, 11.66], [-14.17, 2.29, 11.66], [-11.75, 1.22, 12.77], [-12.44, 3.98, 12.77], [-10.91, 4.94, 13.58], [-13.28, 2.19, 13.58], [-9.95, 3.41, 13.97], [-14.24, 0.66, 13.97], [-12.55, 2.55, 15.31], [-11.63, 5.3, 15.31], [-14.24, 4.44, 16.66], [-9.95, 1.68, 16.66], [-13.28, 2.91, 17.04], [-10.91, 0.15, 17.04], [-12.44, 1.12, 17.86], [-11.75, 3.88, 17.86], [-14.14, 2.79, 18.96], [-10.02, 0.07, 18.96], [-13.33, 1.02, 19.81], [-10.88, 3.76, 19.69], [-12.34, 5.03, 20.2], [-11.82, 2.26, 20.22], [-10.03, 4.2, 21.36], [-13.98, 1.3, 21.63], [-11.94, 0.27, 23.43], [-12.22, 3.12, 23.24], [-10.69, 4.36, 23.09], [-13.38, 1.61, 23.41], [-9.89, 2.88, 24.06], [-14.4, 5.49, 24.26], [-5.1, 4.05, 36.57], [-6.91, 1.29, 36.53], [-5.09, 1.3, 33.95], [-6.91, 4.06, 34.05], [-5.1, 4.06, 31.37], [-6.91, 1.3, 31.37], [-5.11, 1.16, 28.75], [-6.92, 3.92, 28.64], [-4.93, 4.09, 26.08], [-7.0, 1.32, 26.12], [-8.73, 4.05, 36.57], [-10.54, 1.29, 36.53], [-8.72, 1.3, 33.95], [-10.54, 4.06, 34.05], [-8.73, 4.06, 31.37], [-10.54, 1.3, 31.37], [-8.73, 1.25, 28.73], [-10.62, 3.94, 28.44], [-8.6, 4.18, 25.78], [-10.67, 1.45, 26.22], [-12.36, 4.05, 36.57], [-14.16, 1.29, 36.53], [-12.35, 1.3, 33.95], [-14.16, 4.06, 34.05], [-12.35, 4.06, 31.37], [-14.17, 1.3, 31.37], [-12.33, 1.23, 28.7], [-14.08, 3.9, 28.6], [-12.7, 4.2, 25.63], [-14.35, 1.28, 26.45], [-1.47, 4.05, 36.57], [-3.28, 1.29, 36.53], [-1.46, 1.3, 33.95], [-3.28, 4.06, 34.05], [-1.47, 4.06, 31.37], [-3.28, 1.3, 31.37], [-1.48, 1.11, 28.91], [-3.29, 3.78, 28.77], [-1.55, 3.86, 26.09], [-3.06, 1.3, 26.33]], "largest_force_eV_per_A": 0.07}, "run_times": ["structure search with the learned potential PET-MAD and D3 (166 atoms): 348 s on 16 vCPUs (AMD EPYC).", "r²SCAN+rVV10 potentials and edges of a bulk crystal in our DFT code (14 atoms): 9 s on 16 vCPUs (Intel Xeon).", "HSE06 band edges of a bulk crystal in our DFT code (14 atoms): 10 s on 16 vCPUs (AMD EPYC).", "r²SCAN+rVV10 relaxation of a slab in our DFT code, 3 runs (40 to 166 atoms): 48 to 2,643 s each on 16 vCPUs (Intel Xeon).", "r²SCAN+rVV10 single point of a slab in our DFT code, 3 runs (40 to 166 atoms): 25 to 443 s each on 16 vCPUs (Intel Xeon)."]}